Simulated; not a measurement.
{"series": "Adsorption of OH on hexagonal La₂O₃(0001)", "what_changes": "how the surface is ended", "about": "These values are gathered from the members' own records, and the series may have further members that aren't given here. A pair of members is compared in the methods that have both. The methods disagree on it if two put it in opposite orders, each by more than any stated margin, and it's otherwise too close to tell if one is within that margin. Signs are counted likewise. A percentage is null where the mean size is within the margin. Agreement between methods doesn't show that they're right.", "quantities": [{"quantity": "adsorption energy, in eV", "methods_and_checks": ["Plane-wave PAW DFT, with one adsorbate in a periodic slab's cell. A learned potential proposed the poses, r²SCAN+rVV10 relaxed the best, and the other functionals took its lowest structure, which they relaxed again on metals and left as it was elsewhere, so another form may be lower in them. Each value is for the lowest structure found in which the adsorbate stays whole, counted from the clean slab and the free adsorbate, and is negative for binding. A member that reacted in every start, or in effect in its lowest structure, is missing. Reactions weren't searched for and no barrier was calculated, so a member with no remark on a lower product may be only metastable too. Members can also differ in their cell, as each one's coverage shows, and unlike surfaces in their slab's thickness and in how fully they're ended."], "members": [{"member": "bare hexagonal La₂O₃(0001)", "note": "0.8 per nm²; O bonded to the surface's La at 2.44 Å; its class is unchecked against measurements", "r²SCAN+rVV10": -1.57, "rev-vdW-DF2": -1.69, "RPBE-D3": -1.44, "HSE06-D3": -1.38, "ωB97M-V": -1.25}, {"member": "fluorinated hexagonal La₂O₃(0001), with 15.0 F per nm²", "note": "0.8 per nm²; O bonded to the surface's La at 2.49 Å, with 1 La–F bond of the slab opened; counted from a metastable form of the clean slab; its class is unchecked against measurements", "r²SCAN+rVV10": -1.64, "rev-vdW-DF2": -1.7, "RPBE-D3": -1.47, "HSE06-D3": -1.33, "ωB97M-V": -1.51}, {"member": "hydroxylated hexagonal La₂O₃(0001), with 10.0 OH per nm²", "note": "0.8 per nm²; O bonded to the surface's La at 2.48 Å, hydrogen-bonded; counted from a metastable form of the clean slab; its class is unchecked against measurements", "r²SCAN+rVV10": -1.91, "rev-vdW-DF2": -2.01, "RPBE-D3": -1.59, "HSE06-D3": -1.7, "ωB97M-V": -1.66}], "agreement": {"margin": 0.05, "all methods": {"on_each_member's_sign": {"agree": 3, "disagree": 0}, "on_each_pair's_order": {"agree": 2, "disagree": 0, "too_close_to_tell": 1}}, "rev-vdW-DF2 against r²SCAN+rVV10": {"on_each_member's_sign": {"agree": 3, "disagree": 0}, "on_each_pair's_order": {"agree": 2, "disagree": 0, "too_close_to_tell": 1}, "mean_difference": -0.0933, "mean_absolute_difference_as_percent_of_the_mean_size": 5.5, "mean_absolute_difference_in_changes_between_members_as_percent_of_their_mean_size": 17.6}, "RPBE-D3 against r²SCAN+rVV10": {"on_each_member's_sign": {"agree": 3, "disagree": 0}, "on_each_pair's_order": {"agree": 2, "disagree": 0, "too_close_to_tell": 1}, "mean_difference": 0.207, "mean_absolute_difference_as_percent_of_the_mean_size": 12.1, "mean_absolute_difference_in_changes_between_members_as_percent_of_their_mean_size": 55.9}, "HSE06-D3 against r²SCAN+rVV10": {"on_each_member's_sign": {"agree": 3, "disagree": 0}, "on_each_pair's_order": {"agree": 2, "disagree": 0, "too_close_to_tell": 1}, "mean_difference": 0.237, "mean_absolute_difference_as_percent_of_the_mean_size": 13.9, "mean_absolute_difference_in_changes_between_members_as_percent_of_their_mean_size": 35.3}, "ωB97M-V against r²SCAN+rVV10": {"on_each_member's_sign": {"agree": 3, "disagree": 0}, "on_each_pair's_order": {"agree": 3, "disagree": 0}, "mean_difference": 0.233, "mean_absolute_difference_as_percent_of_the_mean_size": 13.7, "mean_absolute_difference_in_changes_between_members_as_percent_of_their_mean_size": 55.9}}}]}